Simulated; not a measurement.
{"series": "Selective deposition: Hf(MeCp)₂Me(OMe) [methoxo(methyl)bis(methylcyclopentadienyl)hafnium] on a layer of EtOH [ethanol] on each surface", "what_changes": "the surface", "about": "These values are gathered from the members' own records, and the series may have further members that aren't given here. A pair of members is compared in the methods that have both. The methods disagree on it if two put it in opposite orders, each by more than any stated margin, and it's otherwise too close to tell if one is within that margin. Signs are counted likewise. A percentage is null where the mean size is within the margin. Agreement between methods doesn't show that they're right.", "quantities": [{"quantity": "the whole precursor's adsorption energy on the full layer, in eV", "methods_and_checks": ["Plane-wave PAW DFT on slabs in the DFT code. Learned potentials proposed the structures, r²SCAN+rVV10 converged them, and any other method is a single point on those. Energies have no zero-point terms. Each member has the fastest of its searched reactions, by transition-state theory at 250 °C and 10 Pa, so the sort can change along the series. A product can fall back until its by-product leaves, or until a further step uses it up, which is assumed to take a second. An H atom that splits off an arriving molecule on a metal is assumed not to return. The layer is one packing in a small periodic cell, on an ideal slab, and a missing molecule repeats in every cell. A real layer has a range of gaps, and boundaries and dirt, and can spread aside to make room. A co-reactant can also change it, as by hydrolysing a silane's remaining ligands. So these numbers don't say whether a real film grows. No barrier in a layer has been checked against a measurement. Forty cases on layers were searched again, from another seed and with twice the effort. In r²SCAN+rVV10, 76 bound states moved by 0.06 eV on average (5% of the binding), and three were lower by 0.2 to 0.9 eV. 126 reactions' tops moved by 0.15 eV (13% of their mean distance from the gas's level): 12 were lower by 0.2 to 1.3 eV, and 14 higher by 0.2 to 1.0. So the fastest rate at 250 °C moved over a hundredfold on 17 of 75 faces. Both searches share their potentials and their rules for sites, and can miss the same path. These are calculated steps on ideal slabs, and no forecast of whether or where a film grows, even where the methods agree. A rule that we built on such steps called 22 of 50 published cases of selective deposition rightly (44%), where always saying “no selectivity” gets 25."], "members": [{"member": "bare Cu(111)", "r²SCAN+rVV10": -0.64, "rev-vdW-DF2": -0.55, "optB88-vdW": -0.84}, {"member": "bare Ru(0001)", "r²SCAN+rVV10": -0.59, "rev-vdW-DF2": -0.52, "optB88-vdW": -0.83}, {"member": "bare W(110)", "r²SCAN+rVV10": -0.71, "rev-vdW-DF2": -0.64, "optB88-vdW": -0.95}]}, {"quantity": "the energy of the fastest reaction's top on the full layer, from the reactants, in eV", "methods_and_checks": ["Plane-wave PAW DFT on slabs in the DFT code. Learned potentials proposed the structures, r²SCAN+rVV10 converged them, and any other method is a single point on those. Energies have no zero-point terms. Each member has the fastest of its searched reactions, by transition-state theory at 250 °C and 10 Pa, so the sort can change along the series. A product can fall back until its by-product leaves, or until a further step uses it up, which is assumed to take a second. An H atom that splits off an arriving molecule on a metal is assumed not to return. The layer is one packing in a small periodic cell, on an ideal slab, and a missing molecule repeats in every cell. A real layer has a range of gaps, and boundaries and dirt, and can spread aside to make room. A co-reactant can also change it, as by hydrolysing a silane's remaining ligands. So these numbers don't say whether a real film grows. No barrier in a layer has been checked against a measurement. Forty cases on layers were searched again, from another seed and with twice the effort. In r²SCAN+rVV10, 76 bound states moved by 0.06 eV on average (5% of the binding), and three were lower by 0.2 to 0.9 eV. 126 reactions' tops moved by 0.15 eV (13% of their mean distance from the gas's level): 12 were lower by 0.2 to 1.3 eV, and 14 higher by 0.2 to 1.0. So the fastest rate at 250 °C moved over a hundredfold on 17 of 75 faces. Both searches share their potentials and their rules for sites, and can miss the same path. These are calculated steps on ideal slabs, and no forecast of whether or where a film grows, even where the methods agree. A rule that we built on such steps called 22 of 50 published cases of selective deposition rightly (44%), where always saying “no selectivity” gets 25."], "members": [{"member": "bare Cu(111)", "note": "[C₂H₅O]* + Hf(MeCp)₂Me(OMe) → Me* + [C₂H₅O]Hf(MeCp)₂(OMe), where the inhibitor's group is in square brackets.", "r²SCAN+rVV10": 0.64, "rev-vdW-DF2": 0.86, "optB88-vdW": 0.45}, {"member": "bare Ru(0001)", "note": "Hf(MeCp)₂Me(OMe) → C₁₄H₁₉HfO* + H*, by C–H scission.", "r²SCAN+rVV10": 0.97, "rev-vdW-DF2": 1.3, "optB88-vdW": 1.02}, {"member": "bare W(110)", "note": "Hf(MeCp)₂Me(OMe) → C₁₄H₁₉HfO* + H*, by C–H scission. Its product has a HfC₁₄H₁₉O with no bond to the face or the layer. Whether that would stay wasn't calculated. The single point of the reaction's top lies 0.07 eV below the run that made its structure, so the two are probably in different electronic states. Somewhere on its path inhibitors have moved across the face, with no barrier calculated for that.", "rev-vdW-DF2": 2.38, "optB88-vdW": 2.11}]}, {"quantity": "the whole precursor's adsorption energy on the layer with one molecule missing, in eV", "methods_and_checks": ["Plane-wave PAW DFT on slabs in the DFT code. Learned potentials proposed the structures, r²SCAN+rVV10 converged them, and any other method is a single point on those. Energies have no zero-point terms. Each member has the fastest of its searched reactions, by transition-state theory at 250 °C and 10 Pa, so the sort can change along the series. A product can fall back until its by-product leaves, or until a further step uses it up, which is assumed to take a second. An H atom that splits off an arriving molecule on a metal is assumed not to return. The layer is one packing in a small periodic cell, on an ideal slab, and a missing molecule repeats in every cell. A real layer has a range of gaps, and boundaries and dirt, and can spread aside to make room. A co-reactant can also change it, as by hydrolysing a silane's remaining ligands. So these numbers don't say whether a real film grows. No barrier in a layer has been checked against a measurement. Forty cases on layers were searched again, from another seed and with twice the effort. In r²SCAN+rVV10, 76 bound states moved by 0.06 eV on average (5% of the binding), and three were lower by 0.2 to 0.9 eV. 126 reactions' tops moved by 0.15 eV (13% of their mean distance from the gas's level): 12 were lower by 0.2 to 1.3 eV, and 14 higher by 0.2 to 1.0. So the fastest rate at 250 °C moved over a hundredfold on 17 of 75 faces. Both searches share their potentials and their rules for sites, and can miss the same path. These are calculated steps on ideal slabs, and no forecast of whether or where a film grows, even where the methods agree. A rule that we built on such steps called 22 of 50 published cases of selective deposition rightly (44%), where always saying “no selectivity” gets 25."], "members": [{"member": "bare Cu(111)", "r²SCAN+rVV10": -0.95, "rev-vdW-DF2": -0.78, "optB88-vdW": -1.17}, {"member": "bare Ru(0001)", "r²SCAN+rVV10": -0.7, "rev-vdW-DF2": -0.57, "optB88-vdW": -0.85}, {"member": "bare W(110)", "r²SCAN+rVV10": -0.64, "rev-vdW-DF2": -0.54, "optB88-vdW": -0.81}]}, {"quantity": "the energy of the fastest reaction's top on the layer with one molecule missing, from the reactants, in eV", "methods_and_checks": ["Plane-wave PAW DFT on slabs in the DFT code. Learned potentials proposed the structures, r²SCAN+rVV10 converged them, and any other method is a single point on those. Energies have no zero-point terms. Each member has the fastest of its searched reactions, by transition-state theory at 250 °C and 10 Pa, so the sort can change along the series. A product can fall back until its by-product leaves, or until a further step uses it up, which is assumed to take a second. An H atom that splits off an arriving molecule on a metal is assumed not to return. The layer is one packing in a small periodic cell, on an ideal slab, and a missing molecule repeats in every cell. A real layer has a range of gaps, and boundaries and dirt, and can spread aside to make room. A co-reactant can also change it, as by hydrolysing a silane's remaining ligands. So these numbers don't say whether a real film grows. No barrier in a layer has been checked against a measurement. Forty cases on layers were searched again, from another seed and with twice the effort. In r²SCAN+rVV10, 76 bound states moved by 0.06 eV on average (5% of the binding), and three were lower by 0.2 to 0.9 eV. 126 reactions' tops moved by 0.15 eV (13% of their mean distance from the gas's level): 12 were lower by 0.2 to 1.3 eV, and 14 higher by 0.2 to 1.0. So the fastest rate at 250 °C moved over a hundredfold on 17 of 75 faces. Both searches share their potentials and their rules for sites, and can miss the same path. These are calculated steps on ideal slabs, and no forecast of whether or where a film grows, even where the methods agree. A rule that we built on such steps called 22 of 50 published cases of selective deposition rightly (44%), where always saying “no selectivity” gets 25."], "members": [{"member": "bare Cu(111)", "note": "[C₂H₅O]* + Hf(MeCp)₂Me(OMe) → Me* + [C₂H₅O]Hf(MeCp)₂(OMe), where the inhibitor's group is in square brackets.", "r²SCAN+rVV10": 0.2, "rev-vdW-DF2": 0.41, "optB88-vdW": 0.05}, {"member": "bare Ru(0001)", "note": "Hf(MeCp)₂Me(OMe) → C₁₄H₁₉HfO* + H*, by C–H scission. Somewhere on its path inhibitors have moved across the face, with no barrier calculated for that.", "r²SCAN+rVV10": 0.09, "rev-vdW-DF2": 0.41, "optB88-vdW": 0.14}, {"member": "bare W(110)", "note": "Hf(MeCp)₂Me(OMe) → C₁₄H₁₉HfO* + H*, by C–H scission. Its product has a HfC₁₄H₁₉O with no bond to the face or the layer. Whether that would stay wasn't calculated.", "r²SCAN+rVV10": 1.09, "rev-vdW-DF2": 1.38, "optB88-vdW": 1.11}]}]}